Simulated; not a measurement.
{"formula": "Eu7H12Br2", "space_group": "P-6", "property": "magnetic ground state among collinear orders", "method": {"name": "r²SCAN", "program": "dft", "known_error": "On compounds whose moments are Eu's in our tests, it told rightly whether a magnet has a net moment or is an antiferromagnet in 40 of 65, gave a net moment to 25 of the 51 antiferromagnets, and gave moments to all 6 that have no magnetic order. Its competing phases and elements may have used any of our builds. Put on one zero, their energies agreed within 0.13 meV per atom in nine of ten, but about one magnetic run in fifty ended in another state."}, "notes": ["The moments are spins alone, and a site's is that within a sphere whose radius is about 0.4 of its atom's shortest bond.", "A label such as Eu1 counts that element's sites, in the structure's order.", "r²SCAN can make the volume of a compound of divalent Eu 5% too small.", "r²SCAN puts europium's filled 4f states too high, so the real gap may be much wider than r²SCAN's."], "caution": "Some of these results are doubtful; see the notes after them.", "values": {"magnetic_order": "ferromagnetic", "kind_of_order_is_decided_in_this_method": true, "net_moment_μB_per_formula_unit": 49.0, "magnetisation_T": 1.78, "site_moments_μB": {"Eu1": 6.62, "Eu2": 6.63, "Eu3": 6.66}, "list_of_orders": [{"order": "parallel spins", "energy_meV_per_magnetic_atom": 0}, {"order": "spins opposed in none of the Eu1–Eu2 pairs at 3.56 Å, none of the Eu2–Eu3 pairs at 3.93 Å, 2/3 at 3.99 Å, 2/3 of the Eu2–Eu2 pairs at 5.73 Å, 2/3 of the Eu3–Eu3 pairs at 5.79 Å and 2/3 of the Eu2–Eu3 pairs at 6.70 Å", "energy_meV_per_magnetic_atom": 3.9}, {"order": "spins opposed in none of the Eu1–Eu2 pairs at 3.56 Å, 1/3 of the Eu2–Eu3 pairs at 3.93 Å, 1/3 at 3.99 Å, none of the Eu2–Eu2 pairs at 5.73 Å, 2/3 of the Eu3–Eu3 pairs at 5.79 Å and 1/3 of the Eu2–Eu3 pairs at 6.70 Å", "energy_meV_per_magnetic_atom": 6.1}, {"order": "spins opposed in none of the Eu1–Eu2 pairs at 3.56 Å, all of the Eu2–Eu3 pairs at 3.93 Å, all at 3.99 Å, none of the Eu2–Eu2 pairs at 5.73 Å, none of the Eu3–Eu3 pairs at 5.79 Å and all of the Eu2–Eu3 pairs at 6.70 Å", "energy_meV_per_magnetic_atom": 14.5}]}, "structure": {"cell": {"a": 9.763, "c": 3.895}, "sites": [["Eu", "1a", 0, 0, 0], ["Eu", "3j", 0.4045, 0.1011, 0], ["Eu", "3k", 0.108, 0.7153, 0.5], ["H", "3j", 0.1234, 0.2749, 0], ["H", "3j", 0.4261, 0.3661, 0], ["H", "3k", 0.0511, 0.4377, 0.5], ["H", "3k", 0.2134, 0.1078, 0.5], ["Br", "1c", "1/3", "2/3", 0], ["Br", "1f", "2/3", "1/3", 0.5]], "relaxed_in": "r²SCAN", "starting_structure": "a guess, made by putting other elements into another crystal's structure, and relaxing or resizing it with learned potentials"}, "ground_state": {"method": "r²SCAN", "program": "dft", "energy_above_hull_meV_per_atom": 1}, "notes_on_the_results": {"notes": ["By their coarse meshes of k-points, the list's energies can be several meV off.", "The pairs that Br bridges at over 140° are Eu–Br–Eu at 6.70 Å (142°) and 6.76 Å (141°).", "This is the lowest state found from 32 collinear starts. The list's distances and energies, per Eu, are from rougher runs with fewer k-points, on the structure relaxed from parallel spins. With the full k-points, and relaxed only where that promised a gain, the best other state lies 3.9 meV per Eu higher. The list leaves out further states, from +6.5 up."]}}